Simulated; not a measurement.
{"material": "amorphous Mg₃₅Al₃₁Si₁₈Y₁₆ oxide", "family": "silicate, aluminate and oxynitride glasses", "design": {"Al": 31, "Mg": 35, "Sr": 0, "La": 0, "Y": 16, "Sc": 0, "Ta": 0, "Ti": 0, "nitrogen": 0}, "nominal_atomic_percent": {"Mg": 14.49, "Al": 12.84, "Si": 7.45, "Y": 6.62, "O": 58.59}, "method": "One small cell of this glass, which a learned potential quenched from the melt. r²SCAN in the DFT code relaxed the atoms without spin, in a cell whose volume the potential had set, and HSE06 was run on the result. A gap lies between a cell's highest filled and lowest empty levels at Γ, so tail and defect states count. The formation energy is from the elements' crystals and O₂ and N₂ molecules, with no correction. The quench is many orders of magnitude faster than any real melt's, and the glass has no hydrogen or pores, so a deposited film may be denser or lighter. This composition may crystallise or unmix when it is really melted.", "check_against_measurements": "None of these values has been checked against measurements.", "atoms_in_the_cell": {"Al": 11, "Mg": 12, "O": 48, "Si": 6, "Y": 5}, "shows_crystalline_order": false, "formation_energy_ev_per_atom": -3.128, "r2scan_gap_ev": 4.193, "hse06_gap_ev": 5.243, "relaxation": {"converged": true, "steps": 6, "energy_change_ev": -0.063, "largest_force_left_ev_per_angstrom": 0.058}, "structure_from_the_learned_potential": {"cubic_cell_side_angstrom": 10.031, "positions_angstrom": {"Al": [[9.246, 2.718, 4.279], [1.978, 2.518, 3.982], [5.878, 6.499, 7.798], [0.805, 0.246, 2.837], [3.433, 7.154, 6.406], [8.083, 7.775, 7.091], [2.283, 2.256, 0.661], [6.043, 6.724, 4.73], [8.525, 0.901, 7.404], [5.443, 1.573, 0.722], [8.08, 8.598, 2.779]], "Mg": [[3.89, 4.619, 5.352], [1.153, 2.662, 6.821], [1.76, 5.499, 3.511], [5.652, 9.435, 6.329], [7.298, 9.1, 9.889], [0.18, 7.19, 1.421], [8.599, 2.173, 1.094], [7.734, 6.175, 0.226], [6.832, 3.397, 5.65], [0.371, 5.457, 5.991], [0.999, 7.231, 8.421], [7.326, 3.418, 8.831]], "O": [[9.743, 7.338, 6.758], [4.89, 8.017, 7.647], [9.152, 3.365, 9.623], [7.659, 2.411, 7.205], [1.679, 3.829, 0.044], [6.811, 7.746, 3.597], [2.687, 1.664, 5.406], [5.413, 1.814, 2.558], [7.381, 0.19, 2.448], [6.195, 5.066, 8.854], [0.772, 8.568, 9.865], [1.717, 0.944, 9.564], [4.502, 7.665, 5.018], [9.711, 8.879, 3.419], [3.053, 3.941, 3.587], [0.734, 3.598, 4.996], [5.555, 0.137, 4.477], [0.332, 1.344, 4.131], [2.725, 6.578, 9.351], [0.136, 0.95, 6.81], [7.352, 5.113, 2.007], [7.522, 1.998, 4.358], [4.373, 0.629, 7.227], [2.069, 6.694, 2.0], [8.264, 7.895, 1.17], [9.835, 5.864, 2.984], [6.8, 2.572, 0.447], [2.046, 1.707, 2.323], [8.325, 4.418, 4.616], [2.234, 6.098, 5.398], [0.618, 4.49, 7.719], [8.885, 0.311, 9.117], [5.538, 5.108, 4.318], [9.863, 5.902, 9.818], [3.922, 8.243, 1.046], [7.657, 9.479, 6.778], [4.305, 5.673, 7.063], [4.956, 2.967, 5.885], [3.006, 2.933, 7.583], [9.923, 0.612, 1.324], [2.165, 9.399, 3.706], [9.199, 3.309, 2.575], [7.339, 7.451, 8.683], [4.271, 5.518, 1.042], [2.271, 8.334, 7.111], [4.009, 2.584, 0.391], [6.907, 6.69, 6.284], [5.532, 0.035, 9.968]], "Si": [[3.223, 6.771, 0.877], [0.33, 0.079, 9.872], [6.506, 1.033, 3.53], [3.852, 1.986, 6.533], [0.308, 4.401, 9.331], [8.607, 4.812, 3.004]], "Y": [[4.127, 8.933, 3.233], [3.659, 9.281, 8.918], [3.795, 4.503, 8.978], [0.84, 9.295, 5.537], [5.201, 4.135, 2.411]]}}, "structure_relaxed_by_dft": {"cubic_cell_side_angstrom": 10.031, "positions_angstrom": {"Al": [[9.25, 2.716, 4.272], [1.968, 2.495, 3.977], [5.883, 6.504, 7.81], [0.806, 0.228, 2.832], [3.423, 7.147, 6.399], [8.088, 7.778, 7.095], [2.295, 2.263, 0.657], [6.056, 6.716, 4.732], [8.514, 0.898, 7.397], [5.468, 1.58, 0.718], [8.086, 8.586, 2.781]], "Mg": [[3.866, 4.61, 5.347], [1.157, 2.669, 6.828], [1.728, 5.485, 3.489], [5.64, 9.43, 6.32], [7.311, 9.104, 9.897], [0.169, 7.195, 1.443], [8.63, 2.192, 1.07], [7.724, 6.182, 0.238], [6.816, 3.354, 5.633], [0.4, 5.463, 6.002], [0.981, 7.238, 8.442], [7.335, 3.426, 8.83]], "O": [[9.752, 7.343, 6.766], [4.901, 8.022, 7.671], [9.174, 3.365, 9.587], [7.658, 2.42, 7.204], [1.692, 3.85, 0.063], [6.833, 7.732, 3.615], [2.652, 1.658, 5.426], [5.433, 1.832, 2.554], [7.349, 0.153, 2.437], [6.199, 5.073, 8.868], [0.785, 8.583, 9.874], [1.7, 0.961, 9.563], [4.522, 7.682, 5.044], [9.73, 8.857, 3.385], [3.028, 3.928, 3.586], [0.709, 3.595, 5.011], [5.554, 0.151, 4.48], [0.343, 1.34, 4.118], [2.732, 6.603, 9.346], [0.129, 0.955, 6.815], [7.341, 5.108, 2.001], [7.54, 1.96, 4.363], [4.373, 0.633, 7.224], [2.049, 6.684, 1.986], [8.261, 7.889, 1.172], [9.797, 5.869, 2.993], [6.826, 2.566, 0.433], [2.057, 1.686, 2.311], [8.278, 4.395, 4.6], [2.248, 6.073, 5.393], [0.669, 4.527, 7.737], [8.882, 0.316, 9.11], [5.503, 5.119, 4.313], [9.867, 5.912, 9.824], [3.903, 8.238, 1.062], [7.656, 9.475, 6.768], [4.311, 5.68, 7.066], [4.943, 2.949, 5.857], [3.015, 2.943, 7.571], [9.915, 0.613, 1.329], [2.179, 9.405, 3.712], [9.201, 3.312, 2.571], [7.343, 7.45, 8.687], [4.257, 5.526, 1.041], [2.27, 8.333, 7.104], [4.026, 2.585, 0.382], [6.899, 6.69, 6.297], [5.54, 0.038, 9.966]], "Si": [[3.209, 6.772, 0.88], [0.32, 0.092, 9.88], [6.513, 1.022, 3.521], [3.839, 1.98, 6.522], [0.326, 4.419, 9.341], [8.586, 4.804, 2.999]], "Y": [[4.152, 8.925, 3.243], [3.673, 9.266, 8.923], [3.781, 4.519, 8.967], [0.871, 9.329, 5.567], [5.18, 4.143, 2.41]]}}, "run_times": ["a learned potential's quench at 7 K/ps in LAMMPS, 4 melts to a run, 4 runs (401 atoms): 3,348 to 4,242 s each on 4 vCPUs (AMD EPYC).", "a learned potential's quench of 6 small cells in LAMMPS (82 atoms): 258 s on 4 vCPUs (AMD EPYC).", "r²SCAN relaxation, 6 runs (80 to 82 atoms): 24 to 65 s each on 16 vCPUs (Intel Xeon).", "r²SCAN single point, 6 runs (80 to 82 atoms): 6 to 16 s each on 16 vCPUs (AMD EPYC, Intel Xeon).", "HSE06 single point, 6 runs (80 to 82 atoms): 12 to 26 s each on 16 vCPUs (AMD EPYC, Intel Xeon)."]}